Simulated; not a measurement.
{"series": "Clusters of 3 atoms on bare bixbyite In₂O₃(111)", "what_changes": "the metal", "about": "These values are gathered from the members' own records, and the series may have further members that aren't given here. A pair of members is compared in the methods that have both. The methods disagree on it if two put it in opposite orders, each by more than any stated margin, and it's otherwise too close to tell if one is within that margin. Signs are counted likewise. A percentage is null where the mean size is within the margin. Agreement between methods doesn't show that they're right.", "quantities": [{"quantity": "binding per atom, against lone adatoms, in eV", "methods_and_checks": ["Slab DFT in our DFT code, on the lowest flat and heaped clusters that a search with learned potentials and DFT found. Each semilocal method relaxed those, and any hybrid's or VASP's values are single points. A positive binding is a gain. One that breaks or much stretches a bond of the slab counts as reacted, and is used only where no other was found, or where most clusters react. A cluster is heaped if an atom sits on top of others, or stands over 1.2 Å above one and clearly further from the slab, so an upright one counts. Any other is called flat, and can be tilted, puckered or even three-dimensional. Either may be a saddle. This method missed our own marks against measurements. In r²SCAN+rVV10, dimers' binding on metals had a median error of 47% (0.09 eV; always guessing the measured median gives 34%), too strong in 6 of 14, with the right sign in 10 of 11 changes over 0.1 eV. Lone atoms' binding, nearly all on metals, had a median error of 26% (0.53 eV; always guessing the measured median gives 15%), too strong in 21 of 26, with the right sign in 48 of 62 changes over 0.1 eV. Whether the flat cluster of six is the lower gave the observed wetting in 50 of 59 pairs, and wrongly said 'wets' in 9 and 'does not wet' in 0, while guessing that metals alone are wetted gets 50. No nitride, silica or passivated face was among these. The search can miss a form's lowest cluster, and the slab, its mesh or a sheet's cell can be too small. A search of twice the effort from another seed, on 25 random pairs whose surface mostly stays intact, ended over 0.1 eV lower for 8 of 129 structures and as much higher for 1 (by at most 1.2 eV, or 11% of that one's binding against free atoms). It found 6 forms that the first hadn't, and missed 3. With a denser mesh (and a metal one layer thicker) or a wider sheet, the binding per atom of 12 clusters of four against free atoms moved by at most 0.09 eV (2%). Heaped less flat moved by at most 0.11 eV (10% of its mean size), but for one case whose new search missed the lowest heap, by 2.0 eV."], "members": [{"member": "Co", "note": "The cluster that the energies use lies wholly beneath the slab's top layer, so they say nothing of how the metal binds to this surface or wets it. The surface reacts, and a lower structure may well have been missed.", "r²SCAN+rVV10": 0.0, "rev-vdW-DF2": 0.05}, {"member": "Cu", "note": "Its own record lists doubts.", "r²SCAN+rVV10": 0.11, "PBEsol": -0.06, "rev-vdW-DF2": -0.03}, {"member": "Mo", "note": "The cluster that the energies use lies wholly beneath the slab's top layer, so they say nothing of how the metal binds to this surface or wets it. The surface reacts, and a lower structure may well have been missed.", "r²SCAN+rVV10": -0.93, "PBEsol": -1.14, "rev-vdW-DF2": -1.11}, {"member": "Rh", "note": "In r²SCAN+rVV10 the lone adatom has sunk into the surface, while 3 of the 3 atoms of the cluster that the energies use lie over 1.5 Å higher. So its bindings against lone adatoms include the cost of bringing those up, and don't say how atoms bind when they meet on top of the surface. The surface reacts, and a lower structure may well have been missed.", "r²SCAN+rVV10": -0.74, "PBEsol": -0.98, "rev-vdW-DF2": -1.3}, {"member": "W", "note": "The surface reacts, and a lower structure may well have been missed.", "r²SCAN+rVV10": -1.29, "PBEsol": -1.55, "rev-vdW-DF2": -1.6}], "agreement": {"margin": 0.04, "all methods": {"on_each_member's_sign": {"agree": 3, "disagree": 1, "too_close_to_tell": 1}, "on_each_pair's_order": {"agree": 8, "disagree": 2}}, "rev-vdW-DF2 against r²SCAN+rVV10": {"on_each_member's_sign": {"agree": 3, "disagree": 0, "too_close_to_tell": 2}, "on_each_pair's_order": {"agree": 8, "disagree": 2}, "mean_difference": -0.228, "mean_absolute_difference_as_percent_of_the_mean_size": 40.4, "mean_absolute_difference_in_changes_between_members_as_percent_of_their_mean_size": 37.3}, "PBEsol against r²SCAN+rVV10": {"on_each_member's_sign": {"agree": 3, "disagree": 1}, "on_each_pair's_order": {"agree": 6, "disagree": 0}, "mean_difference": -0.22, "mean_absolute_difference_as_percent_of_the_mean_size": 28.7, "mean_absolute_difference_in_changes_between_members_as_percent_of_their_mean_size": 6.8}}}, {"quantity": "energy per atom over the bulk metal, in eV", "methods_and_checks": ["Slab DFT in our DFT code, on the lowest flat and heaped clusters that a search with learned potentials and DFT found. Each semilocal method relaxed those, and any hybrid's or VASP's values are single points. A positive binding is a gain. One that breaks or much stretches a bond of the slab counts as reacted, and is used only where no other was found, or where most clusters react. A cluster is heaped if an atom sits on top of others, or stands over 1.2 Å above one and clearly further from the slab, so an upright one counts. Any other is called flat, and can be tilted, puckered or even three-dimensional. Either may be a saddle. This method missed our own marks against measurements. In r²SCAN+rVV10, dimers' binding on metals had a median error of 47% (0.09 eV; always guessing the measured median gives 34%), too strong in 6 of 14, with the right sign in 10 of 11 changes over 0.1 eV. Lone atoms' binding, nearly all on metals, had a median error of 26% (0.53 eV; always guessing the measured median gives 15%), too strong in 21 of 26, with the right sign in 48 of 62 changes over 0.1 eV. Whether the flat cluster of six is the lower gave the observed wetting in 50 of 59 pairs, and wrongly said 'wets' in 9 and 'does not wet' in 0, while guessing that metals alone are wetted gets 50. No nitride, silica or passivated face was among these. The search can miss a form's lowest cluster, and the slab, its mesh or a sheet's cell can be too small. A search of twice the effort from another seed, on 25 random pairs whose surface mostly stays intact, ended over 0.1 eV lower for 8 of 129 structures and as much higher for 1 (by at most 1.2 eV, or 11% of that one's binding against free atoms). It found 6 forms that the first hadn't, and missed 3. With a denser mesh (and a metal one layer thicker) or a wider sheet, the binding per atom of 12 clusters of four against free atoms moved by at most 0.09 eV (2%). Heaped less flat moved by at most 0.11 eV (10% of its mean size), but for one case whose new search missed the lowest heap, by 2.0 eV."], "members": [{"member": "Co", "note": "The cluster that the energies use lies wholly beneath the slab's top layer, so they say nothing of how the metal binds to this surface or wets it. The surface reacts, and a lower structure may well have been missed.", "r²SCAN+rVV10": 0.89, "rev-vdW-DF2": 1.05}, {"member": "Cu", "note": "Its own record lists doubts.", "r²SCAN+rVV10": 1.17, "PBEsol": 1.11, "rev-vdW-DF2": 0.93}, {"member": "Ir", "note": "The surface reacts, and a lower structure may well have been missed.", "r²SCAN+rVV10": 2.19, "PBEsol": 2.03, "rev-vdW-DF2": 2.03}, {"member": "Mo", "note": "The cluster that the energies use lies wholly beneath the slab's top layer, so they say nothing of how the metal binds to this surface or wets it. The surface reacts, and a lower structure may well have been missed.", "r²SCAN+rVV10": 0.55, "PBEsol": 0.19, "rev-vdW-DF2": -0.22}, {"member": "Rh", "note": "The surface reacts, and a lower structure may well have been missed.", "r²SCAN+rVV10": 2.02, "PBEsol": 1.96, "rev-vdW-DF2": 1.94}, {"member": "Ru", "note": "The surface reacts, and a lower structure may well have been missed.", "r²SCAN+rVV10": 2.1, "PBEsol": 1.89, "rev-vdW-DF2": 1.9}, {"member": "W", "note": "The surface reacts, and a lower structure may well have been missed.", "r²SCAN+rVV10": 0.6, "PBEsol": 0.08, "rev-vdW-DF2": -0.43}], "agreement": {"margin": 0.04, "all methods": {"on_each_member's_sign": {"agree": 5, "disagree": 2}, "on_each_pair's_order": {"agree": 18, "disagree": 3}}, "rev-vdW-DF2 against r²SCAN+rVV10": {"on_each_member's_sign": {"agree": 5, "disagree": 2}, "on_each_pair's_order": {"agree": 18, "disagree": 2, "too_close_to_tell": 1}, "mean_difference": -0.331, "mean_absolute_difference_as_percent_of_the_mean_size": 27.7, "mean_absolute_difference_in_changes_between_members_as_percent_of_their_mean_size": 55.6}, "PBEsol against r²SCAN+rVV10": {"on_each_member's_sign": {"agree": 6, "disagree": 0}, "on_each_pair's_order": {"agree": 13, "disagree": 2}, "mean_difference": -0.228, "mean_absolute_difference_as_percent_of_the_mean_size": 15.9, "mean_absolute_difference_in_changes_between_members_as_percent_of_their_mean_size": 24.0}}}]}